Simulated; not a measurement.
{"material": "amorphous Si₄₇Y₄₁Al₁₂ oxynitride with 37% N", "family": "silicate, aluminate and oxynitride glasses", "design": {"Al": 12, "Mg": 0, "Sr": 0, "La": 0, "Y": 41, "Sc": 0, "Ta": 0, "Ti": 0, "nitrogen": 37}, "nominal_atomic_percent": {"Si": 19.07, "Y": 16.64, "Al": 4.87, "O": 37.43, "N": 21.98}, "method": "One small cell of this glass, which a learned potential quenched from the melt. r²SCAN in the DFT code relaxed the atoms without spin, in a cell whose volume the potential had set, and HSE06 was run on the result. A gap lies between a cell's highest filled and lowest empty levels at Γ, so tail and defect states count. The formation energy is from the elements' crystals and O₂ and N₂ molecules, with no correction. The quench is many orders of magnitude faster than any real melt's, and the glass has no hydrogen or pores, so a deposited film may be denser or lighter. This composition may crystallise, unmix or lose nitrogen when it is really melted.", "check_against_measurements": "None of these values has been checked against measurements.", "atoms_in_the_cell": {"Al": 4, "N": 17, "O": 30, "Si": 15, "Y": 13}, "shows_crystalline_order": false, "formation_energy_ev_per_atom": -2.553, "r2scan_gap_ev": 3.017, "hse06_gap_ev": 3.885, "relaxation": {"converged": true, "steps": 7, "energy_change_ev": -0.138, "largest_force_left_ev_per_angstrom": 0.042}, "structure_from_the_learned_potential": {"cubic_cell_side_angstrom": 10.061, "positions_angstrom": {"Al": [[8.415, 8.897, 10.025], [9.92, 0.921, 9.542], [0.071, 4.046, 5.496], [0.993, 5.157, 7.644]], "N": [[7.3, 5.757, 2.734], [2.44, 1.43, 2.752], [3.285, 9.609, 6.836], [7.738, 2.196, 2.769], [8.726, 3.333, 9.445], [1.87, 9.439, 4.581], [8.2, 7.873, 8.415], [8.159, 8.106, 1.657], [9.976, 0.003, 2.758], [5.949, 0.104, 1.734], [0.229, 9.109, 9.414], [1.708, 4.752, 5.978], [6.069, 6.603, 0.351], [9.39, 4.473, 7.121], [8.116, 0.696, 0.086], [4.564, 10.033, 4.29], [9.862, 9.021, 6.516]], "O": [[1.345, 4.334, 9.188], [6.214, 4.22, 8.193], [3.859, 4.877, 4.275], [9.416, 5.766, 0.157], [5.973, 0.246, 7.429], [4.028, 3.051, 8.993], [4.518, 8.567, 9.025], [7.312, 9.495, 4.015], [9.225, 4.903, 4.255], [5.512, 7.961, 6.728], [6.129, 2.524, 0.739], [3.518, 7.462, 4.96], [10.059, 2.365, 5.015], [0.08, 1.743, 7.929], [1.412, 1.28, 0.225], [5.568, 7.771, 2.904], [7.329, 6.527, 5.507], [3.879, 4.56, 1.629], [2.332, 8.816, 2.02], [3.001, 2.341, 5.224], [3.252, 7.073, 0.434], [7.792, 2.259, 6.974], [4.292, 5.908, 8.403], [0.527, 3.913, 1.506], [0.846, 6.91, 7.703], [6.64, 4.212, 4.766], [5.035, 2.409, 3.682], [9.256, 7.737, 4.004], [4.253, 4.146, 6.604], [1.407, 6.366, 3.308]], "Si": [[3.099, 3.997, 5.413], [7.083, 1.31, 1.436], [9.021, 2.973, 7.797], [1.629, 9.929, 2.969], [8.743, 8.967, 3.069], [9.875, 8.217, 8.013], [5.757, 9.439, 3.159], [7.657, 5.412, 4.359], [4.612, 6.988, 9.65], [3.412, 9.091, 5.198], [4.778, 9.199, 7.502], [3.709, 1.521, 3.884], [6.742, 7.095, 1.829], [9.992, 4.238, 0.01], [4.61, 4.297, 8.196]], "Y": [[1.156, 0.749, 6.232], [7.621, 8.613, 6.288], [3.338, 6.534, 2.598], [9.936, 2.223, 2.828], [9.65, 6.154, 2.321], [5.819, 3.948, 2.354], [2.674, 3.038, 0.712], [6.958, 2.042, 4.842], [5.131, 6.09, 5.719], [1.033, 7.353, 5.252], [2.399, 9.187, 10.016], [7.739, 5.7, 8.781], [6.458, 1.966, 8.75]]}}, "structure_relaxed_by_dft": {"cubic_cell_side_angstrom": 10.061, "positions_angstrom": {"Al": [[8.435, 8.895, 10.023], [9.96, 0.905, 9.529], [0.07, 4.053, 5.485], [0.985, 5.152, 7.635]], "N": [[7.28, 5.767, 2.739], [2.411, 1.418, 2.742], [3.296, 9.569, 6.852], [7.736, 2.175, 2.787], [8.701, 3.398, 9.402], [1.886, 9.445, 4.591], [8.225, 7.842, 8.413], [8.143, 8.127, 1.668], [9.968, 0.005, 2.77], [5.927, 0.146, 1.701], [0.239, 9.089, 9.422], [1.712, 4.741, 5.972], [6.064, 6.578, 0.367], [9.378, 4.492, 7.09], [8.157, 0.706, 0.104], [4.556, 10.049, 4.274], [9.877, 9.016, 6.531]], "O": [[1.323, 4.328, 9.18], [6.216, 4.21, 8.173], [3.877, 4.894, 4.3], [9.439, 5.789, 0.175], [5.952, 0.256, 7.466], [4.032, 3.054, 9.026], [4.543, 8.551, 9.036], [7.303, 9.539, 4.001], [9.219, 4.891, 4.228], [5.539, 7.956, 6.723], [6.185, 2.562, 0.717], [3.545, 7.471, 4.947], [0.036, 2.367, 5.026], [0.082, 1.763, 7.932], [1.489, 1.241, 0.145], [5.553, 7.808, 2.873], [7.311, 6.488, 5.495], [3.852, 4.578, 1.644], [2.297, 8.792, 2.037], [3.006, 2.351, 5.186], [3.249, 7.073, 0.453], [7.803, 2.239, 6.951], [4.305, 5.902, 8.421], [0.51, 3.882, 1.497], [0.854, 6.906, 7.683], [6.633, 4.184, 4.747], [5.006, 2.415, 3.607], [9.225, 7.764, 4.049], [4.231, 4.142, 6.633], [1.398, 6.347, 3.337]], "Si": [[3.108, 3.996, 5.415], [7.088, 1.328, 1.422], [9.023, 2.987, 7.769], [1.612, 9.924, 2.98], [8.728, 8.985, 3.087], [9.89, 8.202, 8.021], [5.738, 9.468, 3.123], [7.65, 5.378, 4.347], [4.608, 6.983, 9.675], [3.429, 9.101, 5.208], [4.798, 9.176, 7.513], [3.694, 1.528, 3.845], [6.732, 7.108, 1.838], [9.982, 4.251, 0.013], [4.614, 4.287, 8.218]], "Y": [[1.157, 0.747, 6.252], [7.668, 8.567, 6.266], [3.328, 6.536, 2.636], [9.911, 2.228, 2.855], [9.646, 6.196, 2.332], [5.809, 3.963, 2.32], [2.658, 3.04, 0.73], [6.882, 1.999, 4.8], [5.12, 6.075, 5.764], [1.039, 7.379, 5.271], [2.403, 9.188, 10.035], [7.724, 5.673, 8.842], [6.504, 1.968, 8.749]]}}, "run_times": ["a learned potential's quench at 7 K/ps in LAMMPS, 4 melts to a run, 4 runs (399 to 402 atoms): 4,879 to 5,481 s each on 4 vCPUs (AMD EPYC).", "a learned potential's quench of 6 small cells in LAMMPS (79 atoms): 262 s on 4 vCPUs (AMD EPYC).", "r²SCAN relaxation, 6 runs (79 to 81 atoms): 24 to 118 s each on 16 vCPUs (AMD EPYC, Intel Xeon).", "r²SCAN single point, 6 runs (79 to 81 atoms): 7 to 13 s each on 16 vCPUs (AMD EPYC, Intel Xeon).", "HSE06 single point, 6 runs (79 to 81 atoms): 13 to 30 s each on 16 vCPUs (AMD EPYC, Intel Xeon)."]}